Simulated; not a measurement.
{"material": "Amm2 BaTiO₃(010) on I-43d Sc₄C₃(110)", "family": "junctions of semiconductors and insulators", "design": {"substrate": "Sc4C3", "film": "BaTiO3 Amm2", "fit": 1}, "method": "One abrupt interface between two stoichiometric slabs in vacuum, at 0 K, with the film strained to the substrate. Indices are on the axes of each space group's standard setting. Each crystal was relaxed beforehand in r²SCAN+rVV10 in VASP. The learned potential PET-MAD ranked its faces and endings, and with D3 chose the arrangement, and but for magnetic metals and some other magnets set the film's thinning and inner displacements and each slab's far face, which DFT holds as they are. r²SCAN+rVV10 in our DFT code (PAW, 480 eV, dipole correction) relaxed up to 6 Å on each side of the interface, and the same atoms of each slab alone, for up to three pairs of endings. The values are those of the pair with the highest work of separation less the cost of its two cuts, which is the potential's less what the bare slabs gain in DFT. That pair's bare substrate is then looked up in a table, made once beforehand, of the slabs that this library's calculations relaxed for the same cut of that face. The lowest in the same cell and on the same k-mesh is taken, unless one on another mesh, or in a smaller cell that tiles this one, is clearly lower. Any with more paired anions is passed over. The table's slab is run as it stands, in this cell and on this k-mesh, and here it's 0.21 J/m² lower than the search's own. So the work of separation, the substrate's bare levels and the dipole are that slab's. The bare film is the search's own, and may not be its lowest. The field that carries the joined cell's band edges to the interface is still fitted with the search's own slab. Band edges are those of the unstrained bulk crystals in HSE06, plus any spin–orbit shift, lined up by the atoms' potentials in each slab's middle, and followed to the interface along any field there. The spin–orbit shifts of BaTiO₃ are from r²SCAN in VASP.", "check_against_measurements": {"summary": "The valence offsets were compared with published measurements on 103 pairs, whatever face was measured, and the conduction offsets on 40, many of them derived from measured gaps. They were 0.91 and 0.93 eV off (root mean square). Half of the valence offsets were within 0.38 eV, but 19 missed by over 1 eV, and the worst by 3.9 eV. Sorted afterwards, those with a face that is said to be made neutral by a partly filled plane, or with a warning of a field, did no better than predicting no change, and those with a gap of over 6 eV were about 1.2 eV off. The work and the dipole are unchecked. About a fifth of the library was added after this comparison: most of its magnets, ordered alloys and semimetals, every crystal of over 24 atoms, and those with Pr, Nd or a noble gas.", "properties": {"valence offset": {"bar": "missed, with a mean error in a change of 0.92 eV, against a bar of 0.35 and 1.76 for predicting no change", "least_change_taken_as_resolved": "0.95 eV"}, "conduction offset": {"bar": "missed, with a mean error in a change of 0.70 eV, against a bar of 0.35 and 1.42 for predicting no change", "least_change_taken_as_resolved": "0.95 eV"}}}, "warnings": ["Nothing tests how far the two crystals would react in time, or whether this interface could be grown. Other faces, endings or oxygen contents can give very different values."], "caution": "Some of these results are doubtful; see the notes after them.", "substrate": {"formula": "Sc4C3", "space_group": "I-43d", "lattice_lengths_A": [7.194, 7.194, 7.194], "face": "(110)", "cells_in_the_ending": 1, "outer_planes_before_relaxing": "Sc, ScC at 0.6 Å, C at 1.3 Å, ScC at 2.0 Å (the cut goes through a plane of Sc₂, and leaves it partly filled, with Sc)", "on_the_relaxed_bare_face": "each element's outermost atom lies at a depth of 0.0 Å for Sc and 0.9 Å for C", "hse06_gap_eV": 0.97, "r2scan_rvv10_gap_without_spin_orbit_coupling_eV": 0.53, "spin_orbit_coupling_included": false, "bare_ionisation_energy_eV": 3.12, "bare_electron_affinity_eV": 2.15}, "film": {"formula": "BaTiO3", "space_group": "Amm2", "lattice_lengths_A": [3.972, 5.668, 5.683], "face": "(010)", "cells_in_the_ending": 1, "outer_planes_before_relaxing": "O, BaTiO at 1.4 Å, O₂ at 2.8 Å (the cut goes through a plane of O₂, and leaves it partly filled, with O)", "on_the_relaxed_bare_face": "each element's outermost atom lies at a depth of 0.0 Å for O, 1.0 Å for Ba and 1.2 Å for Ti", "note": "The lattice lengths are the unstrained crystal's, and the bare levels the strained film's.", "hse06_gap_eV": 3.52, "r2scan_rvv10_gap_without_spin_orbit_coupling_eV": 2.44, "spin_orbit_coupling_included": true, "bare_ionisation_energy_eV": 6.93, "bare_electron_affinity_eV": 3.42}, "fit": "3 cells of BaTiO₃(010) on 2 of Sc₄C₃(110), with [10-1] along [001], in 73.2 Å² and 231 atoms; the film is strained by +4.6% and +3.4% in the plane and −1.4% along its normal", "values": {"valence_offset_eV": -4.11, "conduction_offset_eV": -1.56, "work_of_separation_J_per_m2": 1.85, "shortest_distance_across_A": 1.92, "interface_dipole_eV": -0.3, "alignment": "a broken gap (type III), with the lower conduction edge in BaTiO₃ and the higher valence edge in Sc₄C₃"}, "standard_errors": {"valence_offset_eV": 0.2, "conduction_offset_eV": 0.2, "interface_dipole_eV": 0.2}, "definitions": {"valence_offset_eV": "The film's valence edge less the substrate's.", "conduction_offset_eV": "The film's conduction edge less the substrate's.", "work_of_separation_J_per_m2": "The energy to part the interface into two relaxed slabs, with the film still strained.", "shortest_distance_across_A": "The shortest distance between an atom of the substrate and one of the film.", "interface_dipole_eV": "How far joining raises the film's levels against the substrate's, from where a common vacuum level puts them.", "standard_errors": "Rough allowances for tied endings, a field in a slab, charge in r²SCAN's bands or a semimetal's gap on the k-mesh. They aren't statistical, and leave out the method's own error."}, "search": ["the learned potential PET-MAD, with D3's dispersion, relaxed 64 placings of 2 pairs of endings, and has a work of separation of 2.18 J/m² for this one, against its own bare slabs", "Sc₄C₃ ends, before relaxing and in one cell of its face, in Sc, ScC at 0.6 Å, C at 1.3 Å, ScC at 2.0 Å (the cut goes through a plane of Sc₂, and leaves it partly filled, with Sc)", "BaTiO₃ ends, before relaxing and in one cell of its face, in O, BaTiO at 1.4 Å, O₂ at 2.8 Å (the cut goes through a plane of O₂, and leaves it partly filled, with O)"], "other_endings": ["with Sc₄C₃ ending in Sc, Sc at 0.5 Å, C at 1.1 Å, C at 1.8 Å (the cut goes through a plane of Sc₂, and leaves it partly filled, with Sc), the search's own cells rank 0.11 J/m² behind in the same DFT, and that pair was taken no further"], "bonding": "shortest distance across 1.92 Å (Ti–C, the film's atom first); contacts within 1.17 times their covalent radii and 0.7 Å of both atoms' shortest: Ti–C 1.4 per nm² at 1.92 Å, O–Sc 12.3 per nm² at 2.02–2.47 Å, Ba–C 2.7 per nm² at 3.06–3.14 Å", "structure": {"cell_A": [[4.153, 5.874, 0.0], [-8.307, 5.874, 0.0], [0.0, 0.0, 56.0]], "symbols": "Sc Sc C C C Sc Sc Sc Sc C C C Sc Sc Sc Sc C C C Sc Sc Sc Sc C C C Sc Sc Sc Sc C C C Sc Sc Sc Sc C C C Sc Sc Sc Sc C C C Sc Sc Sc Sc C C C Sc Sc Sc Sc C C C Sc Sc Sc Sc C C C Sc Sc Sc Sc C C C Sc Sc Sc Sc C C C Sc Sc Sc Sc C C C Sc Sc Sc Sc C C C Sc Sc Sc Sc C C C Sc Sc Sc Sc C C C Sc Sc Sc Sc C C C Sc Sc Sc Sc C C C Sc Sc O Ba Ti O O O Ba Ti O O O Ba Ti O O O Ba Ti O O O Ba Ti O O O Ba Ti O O O Ba Ti O O O Ba Ti O O O Ba Ti O O O Ba Ti O O O Ba Ti O O O Ba Ti O O O Ba Ti O O O Ba Ti O O O Ba Ti O O O Ba Ti O O O Ba Ti O O O Ba Ti O O O Ba Ti O O O Ba Ti O O O Ba Ti O O", "substrate_atoms": 126, "positions_from_the_learned_potential_A": [[-4.92, 8.91, 6.69], [0.65, 5.03, 7.05], [-0.82, 3.44, 7.17], [-5.89, 7.15, 7.83], [2.55, 4.55, 8.22], [-8.1, 6.02, 8.47], [-3.68, 8.94, 9.16], [1.41, 2.84, 9.05], [-4.97, 6.18, 9.61], [-0.6, 4.89, 9.94], [-0.56, 1.37, 10.25], [-5.71, 8.43, 10.99], [-4.96, 10.58, 11.16], [0.24, 3.84, 11.67], [-7.08, 6.74, 11.6], [-3.94, 7.64, 12.14], [1.56, 5.51, 12.27], [-1.56, 4.41, 12.9], [0.52, 1.84, 13.54], [2.29, 3.23, 13.66], [-5.82, 5.87, 14.18], [-2.7, 5.87, 14.18], [-0.83, 3.23, 14.69], [-4.67, 7.71, 14.81], [1.56, 4.41, 15.45], [-1.56, 5.51, 16.08], [1.25, 1.76, 16.21], [-3.94, 6.75, 16.72], [-4.98, 9.69, 16.72], [0.21, 4.7, 17.23], [-0.52, 2.57, 17.35], [-5.71, 7.34, 17.99], [2.6, 4.77, 18.63], [0.21, 0.29, 18.75], [-3.74, 8.81, 19.26], [1.45, 2.94, 19.26], [-4.98, 6.17, 19.77], [-0.52, 4.77, 19.9], [-0.52, 1.47, 20.53], [-5.71, 8.44, 21.17], [3.32, 4.7, 21.29], [0.21, 3.82, 21.81], [-7.06, 6.75, 21.81], [-3.94, 7.64, 22.32], [1.56, 5.51, 22.44], [-1.56, 4.41, 23.08], [0.52, 1.84, 23.71], [-6.04, 9.07, 23.83], [-5.84, 5.86, 24.39], [-2.66, 5.9, 24.35], [-0.8, 3.19, 24.88], [-4.67, 7.68, 24.9], [1.54, 4.41, 25.56], [-1.46, 5.59, 26.24], [-7.09, 7.52, 26.63], [-3.99, 6.64, 26.78], [-4.96, 9.71, 26.71], [0.39, 4.57, 27.43], [-0.73, 2.66, 27.27], [-5.63, 6.94, 28.16], [2.56, 4.55, 28.61], [4.12, 5.87, 29.23], [-4.24, 8.55, 29.04], [-2.84, 3.03, 6.69], [-5.58, 5.03, 7.05], [-2.89, 9.32, 7.17], [0.34, 7.15, 7.83], [-3.68, 4.55, 8.22], [-1.87, 6.02, 8.47], [-1.6, 3.06, 9.16], [-0.66, 8.72, 9.05], [1.26, 6.18, 9.61], [-6.83, 4.89, 9.94], [-2.64, 7.24, 10.25], [0.52, 8.43, 10.99], [-2.89, 4.7, 11.16], [-1.84, 9.71, 11.67], [-0.85, 6.74, 11.6], [-1.87, 1.76, 12.14], [-4.67, 5.51, 12.27], [-3.63, 10.28, 12.9], [-1.56, 7.71, 13.54], [-3.94, 3.23, 13.66], [0.41, 5.87, 14.18], [3.53, 5.87, 14.18], [-2.91, 9.11, 14.69], [-2.6, 1.84, 14.81], [-4.67, 4.41, 15.45], [-3.63, 11.38, 16.08], [-0.83, 7.64, 16.21], [2.29, 6.75, 16.72], [-2.91, 3.82, 16.72], [-6.02, 4.7, 17.23], [-2.6, 8.44, 17.35], [0.52, 7.34, 17.99], [-3.63, 4.77, 18.63], [-1.87, 6.17, 18.75], [-1.66, 2.94, 19.26], [-0.63, 8.81, 19.26], [1.25, 6.17, 19.77], [-2.6, 10.65, 19.9], [-2.6, 7.34, 20.53], [-3.63, 2.57, 21.17], [-2.91, 4.7, 21.29], [-1.87, 9.69, 21.81], [-0.83, 6.75, 21.81], [-1.87, 1.76, 22.32], [-4.67, 5.51, 22.44], [-3.63, 10.28, 23.08], [-1.56, 7.71, 23.71], [-3.92, 3.28, 23.81], [0.39, 5.86, 24.33], [3.54, 5.88, 24.34], [-2.92, 9.11, 24.87], [1.53, 7.7, 24.9], [-4.64, 4.39, 25.71], [-3.54, 11.3, 26.17], [-0.74, 7.8, 26.24], [2.17, 6.76, 26.85], [-2.77, 3.92, 26.9], [-6.02, 4.61, 27.65], [-2.74, 8.38, 27.42], [0.53, 7.54, 28.13], [-2.99, 4.83, 29.11], [-1.54, 6.61, 28.56], [-1.92, 2.76, 29.2], [-2.22, 10.12, 49.31], [-5.67, 6.62, 48.28], [-3.32, 9.59, 48.08], [3.88, 5.75, 48.14], [-2.3, 10.09, 46.67], [-5.18, 9.1, 46.89], [-4.26, 11.51, 45.36], [-6.21, 8.54, 45.43], [-5.73, 6.77, 45.43], [-5.08, 9.12, 44.02], [-2.31, 10.1, 43.99], [-5.62, 6.63, 42.6], [-3.44, 9.52, 42.61], [3.95, 5.78, 42.61], [-2.31, 10.1, 41.23], [-5.08, 9.12, 41.19], [-4.23, 11.52, 39.81], [-6.2, 8.54, 39.81], [-5.74, 6.76, 39.81], [-5.08, 9.12, 38.43], [-2.31, 10.1, 38.4], [-5.62, 6.63, 37.02], [-3.44, 9.52, 37.02], [3.95, 5.78, 37.02], [-2.29, 10.11, 35.58], [-5.04, 9.09, 35.53], [3.97, 5.63, 34.35], [-6.3, 8.54, 34.28], [-5.76, 6.75, 34.13], [-5.16, 9.17, 32.75], [-2.35, 10.03, 32.72], [-5.77, 6.56, 31.33], [-3.74, 9.73, 31.61], [3.79, 5.68, 31.5], [-2.9, 10.31, 29.82], [-0.83, 6.21, 49.31], [-0.14, 8.57, 48.28], [-1.93, 5.67, 48.08], [-3.04, 7.71, 48.14], [-0.92, 6.18, 46.67], [-3.79, 5.19, 46.89], [-2.87, 7.6, 45.36], [-4.82, 4.63, 45.43], [-0.19, 8.73, 45.43], [-3.7, 5.2, 44.02], [-0.93, 6.18, 43.99], [-0.08, 8.58, 42.6], [-2.05, 5.6, 42.61], [-2.98, 7.74, 42.61], [-0.93, 6.18, 41.23], [-3.7, 5.2, 41.19], [-2.85, 7.6, 39.81], [-4.82, 4.62, 39.81], [-0.21, 8.72, 39.81], [-3.7, 5.2, 38.43], [-0.93, 6.18, 38.4], [-0.08, 8.58, 37.02], [-2.05, 5.6, 37.02], [-2.98, 7.74, 37.02], [-0.88, 6.19, 35.69], [-3.67, 5.23, 35.44], [-2.89, 7.54, 34.19], [-4.9, 4.65, 34.18], [-0.25, 8.79, 34.16], [-3.85, 5.16, 32.53], [-0.82, 6.22, 33.08], [-0.44, 8.44, 31.43], [-2.48, 5.15, 30.95], [-3.55, 7.99, 30.93], [-1.04, 6.18, 30.47], [0.55, 2.29, 49.31], [1.25, 4.66, 48.28], [-0.55, 1.76, 48.08], [-1.66, 3.8, 48.14], [0.47, 2.26, 46.67], [1.74, 7.14, 46.89], [-1.49, 3.68, 45.36], [0.72, 6.58, 45.43], [1.19, 4.81, 45.43], [1.84, 7.16, 44.02], [0.45, 2.27, 43.99], [1.3, 4.67, 42.6], [-0.67, 1.69, 42.61], [-1.59, 3.82, 42.61], [0.46, 2.27, 41.23], [1.84, 7.16, 41.19], [-1.46, 3.69, 39.81], [0.72, 6.58, 39.81], [1.18, 4.8, 39.81], [1.84, 7.16, 38.43], [0.45, 2.27, 38.4], [1.3, 4.67, 37.02], [-0.67, 1.69, 37.02], [-1.59, 3.82, 37.02], [0.54, 2.25, 35.6], [1.92, 7.19, 35.58], [-1.59, 3.7, 34.25], [0.56, 6.45, 34.22], [1.18, 4.71, 34.25], [1.77, 7.06, 32.76], [0.48, 2.28, 32.81], [1.06, 4.69, 31.29], [-0.85, 1.67, 31.77], [-1.8, 3.42, 31.36], [-0.25, 1.89, 30.05]], "relaxed_positions_A": [[-4.92, 8.91, 6.69], [0.65, 5.03, 7.05], [-0.82, 3.44, 7.17], [-5.89, 7.15, 7.83], [2.55, 4.55, 8.22], [-8.1, 6.02, 8.47], [-3.68, 8.94, 9.16], [1.41, 2.84, 9.05], [-4.97, 6.18, 9.61], [-0.6, 4.89, 9.94], [-0.56, 1.37, 10.25], [-5.71, 8.43, 10.99], [-4.96, 10.58, 11.16], [0.24, 3.84, 11.67], [-7.08, 6.74, 11.6], [-3.94, 7.64, 12.14], [1.56, 5.51, 12.27], [-1.56, 4.41, 12.9], [0.52, 1.84, 13.54], [2.29, 3.23, 13.66], [-5.82, 5.87, 14.18], [-2.7, 5.87, 14.18], [-0.83, 3.23, 14.69], [-4.67, 7.71, 14.81], [1.56, 4.41, 15.45], [-1.56, 5.51, 16.08], [1.25, 1.76, 16.21], [-3.94, 6.75, 16.72], [-4.98, 9.69, 16.72], [0.21, 4.7, 17.23], [-0.52, 2.57, 17.35], [-5.71, 7.34, 17.99], [2.6, 4.77, 18.63], [0.21, 0.29, 18.75], [-3.74, 8.81, 19.26], [1.45, 2.94, 19.26], [-4.98, 6.17, 19.77], [-0.52, 4.77, 19.9], [-0.52, 1.47, 20.53], [-5.71, 8.44, 21.17], [3.32, 4.7, 21.29], [0.21, 3.82, 21.81], [-7.06, 6.75, 21.81], [-3.94, 7.64, 22.32], [1.56, 5.51, 22.44], [-1.56, 4.41, 23.08], [0.52, 1.84, 23.71], [-6.04, 9.07, 23.84], [-5.84, 5.87, 24.39], [-2.65, 5.9, 24.36], [-0.8, 3.19, 24.89], [-4.66, 7.69, 24.92], [1.56, 4.42, 25.57], [-1.46, 5.6, 26.27], [-7.08, 7.53, 26.66], [-4.0, 6.62, 26.79], [-4.93, 9.69, 26.71], [0.41, 4.57, 27.41], [-0.72, 2.68, 27.3], [-5.65, 6.91, 28.2], [2.6, 4.47, 28.65], [4.14, 5.84, 29.21], [-4.27, 8.5, 29.07], [-2.84, 3.03, 6.69], [-5.58, 5.03, 7.05], [-2.89, 9.32, 7.17], [0.34, 7.15, 7.83], [-3.68, 4.55, 8.22], [-1.87, 6.02, 8.47], [-1.6, 3.06, 9.16], [-0.66, 8.72, 9.05], [1.26, 6.18, 9.61], [-6.83, 4.89, 9.94], [-2.64, 7.24, 10.25], [0.52, 8.43, 10.99], [-2.89, 4.7, 11.16], [-1.84, 9.71, 11.67], [-0.85, 6.74, 11.6], [-1.87, 1.76, 12.14], [-4.67, 5.51, 12.27], [-3.63, 10.28, 12.9], [-1.56, 7.71, 13.54], [-3.94, 3.23, 13.66], [0.41, 5.87, 14.18], [3.53, 5.87, 14.18], [-2.91, 9.11, 14.69], [-2.6, 1.84, 14.81], [-4.67, 4.41, 15.45], [-3.63, 11.38, 16.08], [-0.83, 7.64, 16.21], [2.29, 6.75, 16.72], [-2.91, 3.82, 16.72], [-6.02, 4.7, 17.23], [-2.6, 8.44, 17.35], [0.52, 7.34, 17.99], [-3.63, 4.77, 18.63], [-1.87, 6.17, 18.75], [-1.66, 2.94, 19.26], [-0.63, 8.81, 19.26], [1.25, 6.17, 19.77], [-2.6, 10.65, 19.9], [-2.6, 7.34, 20.53], [-3.63, 2.57, 21.17], [-2.91, 4.7, 21.29], [-1.87, 9.69, 21.81], [-0.83, 6.75, 21.81], [-1.87, 1.76, 22.32], [-4.67, 5.51, 22.44], [-3.63, 10.28, 23.08], [-1.56, 7.71, 23.71], [-3.92, 3.28, 23.82], [0.4, 5.86, 24.33], [3.54, 5.88, 24.34], [-2.91, 9.1, 24.85], [1.53, 7.7, 24.91], [-4.64, 4.39, 25.73], [-3.56, 11.33, 26.22], [-0.73, 7.8, 26.24], [2.21, 6.76, 26.85], [-2.78, 3.91, 26.91], [-6.04, 4.6, 27.64], [-2.75, 8.37, 27.45], [0.56, 7.56, 28.1], [-3.04, 4.84, 29.16], [-1.53, 6.6, 28.53], [-1.92, 2.78, 29.18], [-2.25, 10.13, 49.29], [-5.71, 6.62, 48.26], [-3.36, 9.59, 48.06], [3.84, 5.75, 48.11], [-2.34, 10.09, 46.64], [-5.22, 9.1, 46.87], [-4.3, 11.51, 45.34], [-6.25, 8.54, 45.41], [-5.77, 6.77, 45.4], [-5.12, 9.12, 43.99], [-2.35, 10.1, 43.96], [-5.66, 6.63, 42.58], [-3.47, 9.52, 42.58], [3.91, 5.78, 42.58], [-2.35, 10.1, 41.2], [-5.12, 9.12, 41.17], [-4.27, 11.52, 39.79], [-6.24, 8.54, 39.79], [-5.78, 6.76, 39.79], [-5.12, 9.12, 38.41], [-2.35, 10.1, 38.37], [-5.66, 6.63, 36.99], [-3.47, 9.52, 36.99], [3.91, 5.78, 36.99], [-2.32, 10.1, 35.6], [-5.07, 9.11, 35.55], [3.96, 5.64, 34.34], [-6.3, 8.55, 34.25], [-5.78, 6.76, 34.15], [-5.19, 9.16, 32.75], [-2.37, 10.04, 32.76], [-5.77, 6.57, 31.32], [-3.71, 9.74, 31.6], [3.78, 5.67, 31.55], [-2.87, 10.3, 29.9], [-0.87, 6.21, 49.29], [-0.18, 8.57, 48.26], [-1.97, 5.68, 48.06], [-3.08, 7.71, 48.11], [-0.95, 6.18, 46.64], [-3.83, 5.19, 46.87], [-2.91, 7.6, 45.34], [-4.86, 4.63, 45.41], [-0.23, 8.73, 45.4], [-3.74, 5.21, 43.99], [-0.97, 6.18, 43.96], [-0.12, 8.58, 42.58], [-2.09, 5.6, 42.58], [-3.02, 7.74, 42.58], [-0.97, 6.18, 41.2], [-3.74, 5.21, 41.17], [-2.89, 7.61, 39.79], [-4.86, 4.62, 39.79], [-0.25, 8.72, 39.79], [-3.74, 5.21, 38.41], [-0.97, 6.18, 38.37], [-0.12, 8.58, 36.99], [-2.09, 5.6, 36.99], [-3.02, 7.74, 36.99], [-0.9, 6.19, 35.69], [-3.68, 5.24, 35.47], [-2.91, 7.54, 34.16], [-4.9, 4.65, 34.16], [-0.25, 8.78, 34.17], [-3.86, 5.16, 32.58], [-0.86, 6.22, 33.08], [-0.47, 8.46, 31.36], [-2.48, 5.18, 30.96], [-3.52, 7.97, 31.0], [-1.01, 6.18, 30.44], [0.51, 2.29, 49.29], [1.21, 4.66, 48.26], [-0.59, 1.76, 48.06], [-1.7, 3.8, 48.11], [0.43, 2.26, 46.64], [1.71, 7.15, 46.87], [-1.53, 3.68, 45.34], [0.68, 6.58, 45.41], [1.15, 4.82, 45.4], [1.8, 7.16, 43.99], [0.41, 2.27, 43.96], [1.27, 4.67, 42.58], [-0.71, 1.69, 42.58], [-1.63, 3.83, 42.58], [0.42, 2.27, 41.2], [1.8, 7.16, 41.17], [-1.5, 3.69, 39.79], [0.68, 6.58, 39.79], [1.14, 4.8, 39.79], [1.8, 7.16, 38.41], [0.41, 2.27, 38.37], [1.27, 4.67, 36.99], [-0.71, 1.69, 36.99], [-1.63, 3.83, 36.99], [0.5, 2.26, 35.61], [1.9, 7.2, 35.58], [-1.6, 3.72, 34.24], [0.53, 6.47, 34.2], [1.15, 4.73, 34.24], [1.73, 7.07, 32.73], [0.46, 2.28, 32.82], [1.05, 4.68, 31.28], [-0.87, 1.67, 31.78], [-1.78, 3.44, 31.36], [-0.32, 1.83, 30.04]], "largest_force_eV_per_A": 0.073}, "notes_on_the_results": {"warnings": ["The slab of Sc₄C₃ carries a field, by which its levels are put 0.15 eV higher at the interface than in its middle. The values are less sure for that.", "Sc₄C₃'s bare levels, and so the dipole, are those of its partly filled plane, and may be far from a real surface's. So may the line-up, where the crystals hardly bond.", "The slab of BaTiO₃ carries a field, by which its levels are put 0.15 eV lower at the interface than in its middle. The values are less sure for that.", "In the slab of BaTiO₃, the elements' potentials have shifted from the bulk's by amounts that differ by 0.62 eV, and their mean places its edges.", "BaTiO₃'s bare levels, and so the dipole, are those of its partly filled plane, and may be far from a real surface's. So may the line-up, where the crystals hardly bond.", "In r²SCAN's narrower gaps the two crystals' bands overlap, so charge that passes between them may make the offsets too small.", "Alone, the slab of Sc₄C₃ has rearranged, moving an atom of Sc by 2.8 Å. Its bare levels are that slab's, and the work is measured against it.", "The method joins the film to the table's slab again only where under 0.5 J/m² of work is left, so this joined cell is the search's own, and may not be the lowest. A lower one would have a higher work, and could have another line-up and dipole.", "The comparison with measurements had each search's own bare slabs and joined cell, so it doesn't test a work that is found this way."]}, "run_times": ["structure search with the learned potential PET-MAD and D3 (231 atoms): 678 s on 16 vCPUs (AMD EPYC).", "r²SCAN+rVV10 potentials and edges of a bulk crystal in our DFT code, 2 runs (5 to 14 atoms): 11 to 17 s each on 16 vCPUs (Intel Xeon).", "HSE06 band edges of a bulk crystal in our DFT code, 2 runs (5 to 14 atoms): 14 to 19 s each on 16 vCPUs (AMD EPYC, Intel Xeon).", "r²SCAN+rVV10 relaxation of a slab in our DFT code, 4 runs (105 to 231 atoms): 70 to 2,246 s each on 16 vCPUs (AMD EPYC, Intel Xeon).", "r²SCAN+rVV10 single point of a slab in our DFT code, 4 runs (105 to 231 atoms): 72 to 626 s each on 16 vCPUs (AMD EPYC, Intel Xeon).", "r²SCAN+rVV10 relaxation of a slab in our DFT code (126 atoms): 1,884 s on 16 vCPUs (Intel Xeon).", "r²SCAN+rVV10 single point of a slab in our DFT code (126 atoms): 323 s on 16 vCPUs (AMD EPYC).", "r²SCAN+rVV10 single point of the table's slab in our DFT code (126 atoms): 605 s on 16 vCPUs (Intel Xeon).", "HSE06 band edges of Sc₄C₃, at listed points and over the zone, in our DFT code (14 atoms): 19 s on 16 vCPUs (Intel Xeon).", "HSE06 band edges of BaTiO₃, at listed points and over the zone, in our DFT code (5 atoms): 12 s on 16 vCPUs (Intel Xeon)."]}